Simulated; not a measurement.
{"formula": "MgPdAl", "space_group": "Pnma", "property": "orbital make-up of the electronic states", "method": {"name": "r²SCAN, with Löwdin's projections of the states", "program": "our DFT code", "known_error": "In our tests on 61 crystals, our DFT code and VASP agreed within 0.05 eV on a centre and 1 point on a share nine times in ten, but another choice of orbitals often changes a share by 10 to 60% of itself, and typically moves a centre by 0.1 eV, or by 0.3 for an early metal's d and 0.7 for a metal's p."}, "notes": ["Our DFT code projects the states on free atoms' orbitals, made orthogonal by Löwdin's method, and our own script averages over energy, so counts and shares are approximate.", "A shell's centre is the mean energy of the middle 80% of its filled states, over all its element's atoms, and its marks are the means around their 10% and 90% points. Its count includes its share of the bonds, so a formally empty shell has one too.", "Energies are from the Fermi level, and states are counted down to −12 eV, or −17 for Al 3p. A shell may have gaps between its marks, so its centre is a mean and needn't be a level. Weight in a distant band can pull a mark far out, and the centre too.", "Densities of states are of both spins, and are converged to about 5%, except beside narrow peaks and in dips. Those at the Fermi level are averaged over about 0.1 eV, so beside a steep edge they take in its tail.", "The rest of the states lies in shells that aren't named, such as most elements' outer s, or in no orbital, as between the atoms. Most metals' empty p shells aren't projected on, so their neighbours' counts and shares take in part of that weight."], "structure": {"cell": {"a": 6.012, "b": 4.152, "c": 7.99}, "sites": [["Mg", "4c", 0.0457, 0.25, 0.1683], ["Pd", "4c", 0.2614, 0.25, 0.8499], ["Al", "4c", 0.1486, 0.25, 0.5396]], "relaxed_in": "r²SCAN", "starting_structure": "a guess, made by putting other elements into a known structure and scaling its cell"}, "values": {"filled_shells": {"Pd 4d": {"electrons_per_atom": 9.5, "centre_eV": -3.81, "lower_mark_eV": -5.0, "upper_mark_eV": -2.6}, "Al 3p": {"electrons_per_atom": 2.6, "centre_eV": -3.22, "lower_mark_eV": -6.4, "upper_mark_eV": -0.5}}, "states_at_the_fermi_level_per_eV_per_atom": 0.32, "mean_states_per_eV_per_atom_in_ranges_from_the_fermi_level": {"−1.5 to 0 eV": 0.35, "−0.3 to 0 eV": 0.34, "0 to 0.3 eV": 0.3, "0 to 1.5 eV": 0.28}, "shares_at_the_fermi_level_percent": {"Al 3p": 52, "Pd 4d": 14, "the rest": 34}, "states_at_the_fermi_level_per_eV_per_atom_of_its_element": {"Pd 4d": 0.14, "Al 3p": 0.49}}, "ground_state": {"method": "r²SCAN", "program": "our DFT code", "energy_above_hull_meV_per_atom": 24, "magnetic_order": "none"}, "notes_on_the_results": {"notes": ["Within 1.5 eV of the Fermi level the density of states, per eV and atom and averaged over about 0.1 eV, is highest (0.40) at −0.85 eV. Within 1.5 eV of the Fermi level it is lowest (0.24) at +0.55 eV."]}, "run_times": {"this_property": ["Our DFT code, r²SCAN single point with density of states (12 atoms, 270 k-points, 1,584-point k-mesh for the density of states): 33 s on 16 vCPUs (Intel Xeon)."]}}